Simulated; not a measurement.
{"formula": "ScMo2O7F", "space_group": "P2/c", "property": "orbital make-up of the electronic states", "method": {"name": "r²SCAN, with Löwdin's projections of the states", "program": "our DFT code", "known_error": "In our tests on 61 crystals, our DFT code and VASP agreed within 0.05 eV on a centre and 1 point on a share nine times in ten, but another choice of orbitals often changes a share by 10 to 60% of itself, and typically moves a centre by 0.1 eV, or by 0.3 for an early metal's d and 0.7 for a metal's p."}, "notes": ["Our DFT code projects the states on free atoms' orbitals, made orthogonal by Löwdin's method, and our own script averages over energy, so counts and shares are approximate.", "A shell's centre is the mean energy of the middle 80% of its filled states, over all its element's atoms, and its marks are the means around their 10% and 90% points. Its count includes its share of the bonds, so a formally empty shell has one too.", "What a shell has below the lowest energy that is counted, as in the 2s bands of N, O and F, is left out, so its count can be short.", "Energies are from the valence-band top, and states are counted down to −12 eV. A shell may have gaps between its marks, so its centre is a mean and needn't be a level. Weight in a distant band can pull a mark far out, and the centre too.", "The shares of the highest filled and the lowest empty state are means over any states that are degenerate with them. Those within 0.3 eV can differ, since a flatter band nearby can outweigh that state.", "The rest of the states lies in shells that aren't named, such as most elements' outer s, or in no orbital, as between the atoms. Most metals' empty p shells aren't projected on, so their neighbours' counts and shares take in part of that weight.", "The d shell of Sc is wide enough to take in part of the neighbours' states, so its weight in the filled states can be too high.", "The remaining notes are on the crystal's structure and ground state.", "The gap in r²SCAN is typically 20 to 30% too narrow, by our tests."], "structure": {"cell": {"a": 4.054, "b": 6.325, "c": 11.219, "beta": 90.32}, "sites": [["Sc", "2e", 0, 0.2154, 0.25], ["Mo", "4g", 0.0908, 0.3185, 0.5927], ["O", "2e", 0, 0.5608, 0.25], ["O", "4g", 0.0018, 0.3458, 0.069], ["O", "4g", 0.0153, 0.0574, 0.6325], ["O", "4g", 0.4875, 0.3334, 0.9046], ["F", "2f", 0.5, 0.2138, 0.25]], "relaxed_in": "r²SCAN", "starting_structure": "a guess, made by putting other elements into another crystal's structure, and relaxing or resizing it with learned potentials"}, "values": {"filled_shells": {"Sc 3d": {"electrons_per_atom": 1.0, "centre_eV": -3.35, "lower_mark_eV": -5.0, "upper_mark_eV": -1.2}, "Mo 4d": {"electrons_per_atom": 3.3, "centre_eV": -4.07, "lower_mark_eV": -5.4, "upper_mark_eV": -2.3}, "O 2p": {"electrons_per_atom": 4.7, "centre_eV": -2.37, "lower_mark_eV": -5.0, "upper_mark_eV": -0.6}, "F 2p": {"electrons_per_atom": 5.6, "centre_eV": -3.32, "lower_mark_eV": -4.6, "upper_mark_eV": -2.4}}, "shares_within_0.3_eV_of_the_valence_band_top_percent": {"O 2p": 97, "F 2p": 1, "the rest": 1}, "shares_within_0.3_eV_of_the_conduction_band_bottom_percent": {"Mo 4d": 63, "O 2p": 27, "Sc 3d": 5, "the rest": 5}, "shares_of_the_highest_filled_state_percent": {"O 2p": 99, "the rest": 1}, "shares_of_the_lowest_empty_state_percent": {"Mo 4d": 64, "O 2p": 29, "Sc 3d": 4, "the rest": 3}}, "ground_state": {"method": "r²SCAN", "program": "our DFT code", "energy_above_hull_meV_per_atom": 0, "magnetic_order": "none"}, "run_times": {"this_property": ["Our DFT code, r²SCAN single point with density of states (22 atoms, 72 k-points, 630-point k-mesh for the density of states): 41 s on 16 vCPUs (AMD EPYC)."]}}